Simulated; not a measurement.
{"property": "how strain changes a point defect's energies", "host": "zircon-type ZrSiO4", "formula": "ZrSiO4", "defect": "Al on a site of Si paired with N on a site of O", "symbol": "Al_Si–N_O", "method": "Plane-wave PAW DFT, in a supercell of 180 sites with one k-point away from Γ, Gaussian smearing of 0.01 eV and no symmetry, at 0 K and without vibrations, dispersion or spin–orbit coupling. Each charge starts from its own lowest site, structure and spin, which a search of many sites, rebonded shapes and random moves had found in r²SCAN and HSE06, without strain and with an older build. HSE06 relaxed the atoms to 0.005 eV/Å without strain, and to 0.01 at each strain of the series. DD-r²SCAN and r²SCAN each moved the atoms again, without strain. Each method has its own lattice and elastic constants, and its cutoff's middle is 510 eV in HSE06, 570 eV in DD-r²SCAN and 570 eV in r²SCAN. DD-r²SCAN is a dielectric-dependent global hybrid on r²SCAN, whose 25.7% of exact exchange is the inverse of r²SCAN's optical permittivity. Each relaxed cell was searched for lower electronic states, with an open shell's net spin held. A strained one starts from the unstrained structure and magnetic order, so another form may come lower under strain. Dipoles come from the stress less the perfect supercell's, averaged over the defect's own symmetry. Charged formation energies have Kumagai and Oba's correction, with r²SCAN's static permittivity and its slope in the strain. Their dipoles take the band edge's own slope, in place of the program's estimated offset.", "known_error": "Against measurements, and as a share of their mean size, HSE06 missed the volumes of 12 dopants in Si, Ge, GaAs and diamond by 20% on average, the pressure shifts of 16 levels in Si, Ge, GaAs and InP by 19%, and the traceless dipoles of 6 defects in Si and diamond by 26%, with every clear sign right. Most of those levels' shifts are largely the band's own. No other host was checked, and so no oxide or nitride.", "definitions": "Strain and stress are positive in tension. The conventional cell's a lies along x and its b in the plane of x and y, and tensors are listed as xx, yy, zz, yz, xz and xy. The elastic dipole is minus the formation energy's slope in the strain, with the atoms' chemical potentials fixed. The relaxation volume is that energy's slope in the pressure, where 1 Å³ is 6.24 meV/GPa. It's the crystal's change of volume at a fixed number of sites. An atom's listed neighbours are only its nearest, and may leave out bonds that are over about a tenth longer. A charged defect's values depend on where its electrons go, and have the Fermi level tied to the valence band's top unless they name the conduction band. Where a strain splits either edge, dipoles and slopes take its mean, while the series takes the highest valence state and the lowest conduction one. Under biaxial strain the crystal is a film on the named plane with a free face, and under uniaxial stress a bar along the named direction with free sides, both by linear elasticity. Slopes are for the printed orientation under each equivalent plane or direction. The series takes at each sign the one that lowers the energy most, as if the defect could turn. The values hold only for the printed form and its copies under the host's symmetry. Any form on an unlike site or along an unlike bond wasn't strained, though it can lie close in energy and have slopes of the other sign.", "notes": ["By the search it can also take the charge -2, -1, +2, +4 and +6, at which it wasn't strained.", "All the methods share a supercell and k-point that needn't have the host's symmetry. Where an unpaired electron has nearly equal orbitals to choose from, that can pick one or turn the dipole."], "host_crystal": {"space_group": "I4_1/amd", "a_b_c_Å": {"HSE06": [6.616, 6.616, 5.966], "DD-r²SCAN": [6.585, 6.585, 5.952], "r²SCAN": [6.623, 6.623, 5.988]}, "volume_per_atom_Å3": {"HSE06": 10.88, "DD-r²SCAN": 10.75, "r²SCAN": 10.94}, "bulk_modulus_GPa": {"HSE06": 223, "DD-r²SCAN": 238, "r²SCAN": 223}, "elastic_constants_in_HSE06_GPa": {"C11": 415, "C12": 65, "C13": 156, "C33": 491, "C44": 111, "C66": 50}, "band_gap_eV": {"HSE06": 6.49, "DD-r²SCAN": 7.79, "r²SCAN": 5.24}, "gap_under_pressure_meV_per_GPa": {"HSE06": 27.5, "DD-r²SCAN": 26.8, "r²SCAN": 27.6}, "dipole_to_add_per_unit_charge_for_the_conduction_band_in_HSE06_eV": [6.3, 6.3, 5.6, 0.0, 0.0, 0.0]}, "states": [{"charge": 3, "net_spin_μB": 1, "structure_in_HSE06": {"point_group_within_0.04_Å": "1", "in_words": "One N lies between the sites, with 1 O at 1.15 Å. One Al lies between the sites, with 4 O at 1.70 to 1.81 Å. A site of Si, which in the perfect crystal has 4 neighbours at a mean 1.62 Å, is empty, with 1 O at 1.47 Å and 2 O at 1.73 to 1.80 Å from its middle. A site of O, which in the perfect crystal has 3 neighbours at a mean 2.01 Å, is empty, with 2 Zr at 2.31 to 2.42 Å from its middle. The host's other largest moves are O by 0.45 Å and O by 0.31 Å. The largest moments, in μB, are 0.62 on N and 0.26 on O.", "nearest_atoms_Å": ["N -0.89 -0.66 0.17", "Al 1.15 1.47 0.29", "O -1.32 -0.15 1.10", "O -0.05 1.42 -0.92", "O 1.17 0.31 1.55", "O 2.89 1.40 -0.18", "O 1.06 3.21 0.76", "Zr -0.12 -3.28 -1.18", "Zr -0.15 0.34 -2.77"]}, "Bader_charges_and_volumes_in_HSE06": "N +0.50 e and 11.0 Å³; Al +2.56 e and 3.4 Å³; the perfect host's O -1.53 e and 13.3 Å³; the perfect host's Si +3.30 e and 2.8 Å³; the perfect host's Zr +2.81 e and 9.5 Å³", "elastic_dipole_eV": {"HSE06": [14.0, 10.3, 9.3, -5.9, 6.8, -0.9], "DD-r²SCAN": [14.8, 11.0, 8.0, -6.3, 7.1, -1.0], "r²SCAN": [13.8, 9.9, 7.5, -5.9, 6.8, -1.0]}, "relaxation_volume_Å3": {"HSE06": 8.3, "DD-r²SCAN": 8.0, "r²SCAN": 7.9}, "relaxation_volume_with_the_Fermi_level_at_the_conduction_band_Å3": {"HSE06": 21.6, "DD-r²SCAN": 20.8, "r²SCAN": 21.1}, "slopes_of_the_formation_energy": {"meV_per_%_of_biaxial_strain": {"(0 0 1)": {"HSE06": -185, "DD-r²SCAN": -207, "r²SCAN": -189}}, "meV_per_%_of_strain_under_uniaxial_stress": {"[1 0 0]": {"HSE06": -108, "DD-r²SCAN": -118, "r²SCAN": -111}, "[0 1 0]": {"HSE06": -69, "DD-r²SCAN": -79, "r²SCAN": -70}}}}], "agreement_of_the_methods": "Each of the defect's volumes and slopes has 3 methods. Of the 5 that aren't close to zero, they agree on every sign, and their range is a median 9% of the largest size.", "series_in_HSE06": {"hydrostatic_pressure": {"volume_change_%": [-1.5, 0.0, 1.5], "pressure_GPa": [3.49, 0.0, -3.21], "band_gap_eV": [6.585, 6.493, 6.4], "charge_+3": {"change_in_formation_energy_meV": [170, 0, -178], "the_same_at_the_conduction_band_meV": [445, 0, -458], "mean_distance_from_N_to_its_1_nearest_O_Å": [1.145, 1.145, 1.145], "mean_distance_from_Al_to_its_4_nearest_O_Å": [1.751, 1.756, 1.76]}}, "biaxial_strain_on_(0 0 1)": {"strain_%": [-2.0, -1.0, 0.0, 1.0, 2.0], "stress_GPa": [-8.5, -4.03, 0.0, 3.61, 6.8], "volume_change_per_unit_strain": 1.37, "band_gap_eV": [6.677, 6.583, 6.493, 6.401, 6.307], "rise_of_the_valence_top_beyond_its_mean_slope_meV": [0, 2, 0, 2, 7], "charge_+3": {"change_in_formation_energy_meV": [355, 191, 0, -182, -361], "the_same_at_the_conduction_band_meV": [907, 460, 0, -459, -920], "mean_distance_from_N_to_its_1_nearest_O_Å": [1.146, 1.145, 1.145, 1.144, 1.143], "mean_distance_from_Al_to_its_4_nearest_O_Å": [1.748, 1.752, 1.756, 1.759, 1.761]}}, "uniaxial_stress_along_[1 0 0]_unless_another_is_named": {"strain_%": [-1.0, 0.0, 1.0], "stress_GPa": [-3.79, 0.0, 3.49], "volume_change_per_unit_strain": 0.65, "band_gap_eV": [6.536, 6.493, 6.449], "charge_+3": {"direction": ["[0 1 0]", null, "[1 0 0]"], "change_in_formation_energy_meV": [64, 0, -111], "the_same_at_the_conduction_band_meV": [192, 0, -244], "mean_distance_from_N_to_its_1_nearest_O_Å": [1.145, 1.145, 1.145], "mean_distance_from_Al_to_its_4_nearest_O_Å": [1.754, 1.756, 1.757]}}}, "run_times": ["HSE06 relaxation and search for lower states of the perfect supercell, in the DFT code (180 atoms): 40 s on one H100.", "HSE06 relaxation and search for lower states, in the DFT code (180 atoms): 42 s on one H100.", "HSE06 relaxations and searches for lower states under strain of the perfect supercell, in the DFT code, 4 runs (180 atoms): 57 to 122 s each on one H200.", "HSE06 relaxations and searches for lower states under strain, in the DFT code (180 atoms): 244 s on one H100.", "DD-r²SCAN relaxation and search for lower states of the perfect supercell, in the DFT code (180 atoms): 60 s on one H100.", "DD-r²SCAN relaxation and search for lower states, in the DFT code (180 atoms): 53 s on one H100.", "r²SCAN relaxation and search for lower states of the perfect supercell, in the DFT code (180 atoms): 416 s on 8 vCPUs (AMD EPYC).", "r²SCAN relaxation and search for lower states, in the DFT code (180 atoms): 501 s on 8 vCPUs (AMD EPYC 9755)."]}